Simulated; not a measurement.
{"reaction": "ReF6 + Al(CH3)2Cl → ReClF5 + Al(CH3)2F", "what": "Exchange of ligands in the gas: F on Re changes places with Cl on the Al of Al(CH3)2Cl.", "about": "One reaction of two uncharged molecules in the gas. The first is a precursor for atomic layer or chemical vapour deposition, a fragment of one or the product of its earlier exchanges, and the other a co-reactant, etchant, by-product or radical that it may meet. Such reactions run where doses overlap, and are only analogues of those on a surface. The reaction was listed by rule, so the same pair may react faster in another way, and its molecules may never have been made. Each is taken as a monomer, though some, such as BH3 and many of Al's, dimerise. Formulas show which atoms are joined, and no multiple bonds.", "method": {"program": "PySCF 2.15.1, in Gaussian basis sets with density fitting. Elements beyond Kr have scalar-relativistic core potentials, and lighter ones no relativity.", "search": "The learned potential OrbMol-v2 searched each molecule's shapes, conformers and spins. It sought the path from random guesses with the bonds half made, and by drawing the free molecules together, and followed each saddle down on both sides. Isomers of one complex are taken to interconvert freely.", "structures": "The lowest few forms of each molecule and the lowest path's saddles were relaxed in ωB97X-D3(BJ), in def2-TZVP with def2-SVP on C and H. So were that path's intermediates, and the reactants' complex and the deepest one where the potential binds them by over 34 kJ/mol, in one whole spin. That functional also gave the harmonic vibrations (by finite differences), the dipoles, the Mayer bond orders and the Hirshfeld charges, whose free atoms are spherical, spin-restricted Hartree–Fock ones.", "energies": "Single points on those structures in def2-TZVPD, with no counterpoise correction. ωB97M-V is the main method, and each molecule has the spin that is lowest in it. Open shells are unrestricted, and so is a singlet saddle, pair's complex or molecule with a partly filled d shell, where ωB97X-D3(BJ) finds that lower. Those states were tested for stability only in that functional, from which the others start. The d⁰ molecules of Cr, Ru and Os were tested too, unless a doubt says otherwise, but are taken as open shells only where all four functionals prefer that by 8 kJ/mol or more, since exact exchange favours it. Other singlet molecules are restricted and untested. r²SCAN has no exact exchange, and usually puts barriers too low. Spin–orbit coupling is left out, but for the levels of free O, OH and halogen atoms, which are from separate first-order PBE0 runs in our DFT code.", "CCSD(T)": "On restricted Hartree–Fock orbitals with a frozen core, in def2-TZVPP, plus MP2's change on going to def2-QZVPP. It isn't extrapolated to a complete basis. Transition metals' outer s and p shells, and the d shells of Ga to Br and In to I, are correlated in these valence bases with no counterpoise correction, which overbinds their saddles and complexes (by up to 26 kJ/mol, or 39%, in a few tests in MP2).", "thermal_terms": "Ideal gases at 1 bar, of rigid rotors with unscaled harmonic vibrations, each in one conformer. The entropy of modes under about 100 cm⁻¹ is damped by Grimme's formula. All the methods share these terms.", "rates": "Transition-state theory from the free reactants over each saddle, with Eckart's tunnelling. That is in series with their meeting, as hard spheres 5 Å across, and with the products' parting, by detailed balance with such a meeting (or for a single product, with its falling apart at kT/h). They're forward rates, in the limit of high pressure, with any complex in a steady state. An error of 10 kJ/mol changes one eightfold at 300 °C. The shared entropies' error can be tenfold too, and isn't in the spread."}, "known_errors": ["Against measurements on small molecules, ωB97M-V missed three of our five marks. Its reaction enthalpies are off by 7 kJ/mol on average (8%) in 27 cases with no transition metal, which passed, and by 20 (24%) in 14 with one, which missed. Its 16 rates of abstraction are off threefold on average, which passed. Its 12 other rates are off twentyfold, and their changes between like cases by 106%, which missed. The worst are its only two of transition metals: Ti(NMe2)4 with NH3 is ten million times too slow, for no known reason, and Fe(CO)4 with H2, which changes spin, 20,000 times too fast. Its 20 activation energies are off by 7 kJ/mol (42%), which missed. In that order CCSD(T), which lacks that Ti case, is off by 6%, 16%, elevenfold, eightfold and 21%. Four more cases have no calculated rate. Nearly all the rates are of silanes and germanes, and none is of Mo, W, Ru, Rh or Ir, nor of an exchange between centres, a silylation, an addition to an oxo or a transfer of O.", "In 47 random cases with a rate, most of them small, a separate search from other random starts gave one over ten times higher in 1 (2%), by 300,000 times, and over ten times lower in 2.", "DFT refines only the potential's lowest saddle for a stage, unless that fails. "], "molecules": {"ReF6": {"spin": "doublet", "reacting_bonds": ["Re–F 1.82 Å, order 1.07"], "charges_e": ["Re +0.92"], "dipole_D": 0.0, "symmetry_number": 24}, "Al(CH3)2Cl": {"spin": "singlet", "reacting_bonds": ["Al–Cl 2.11 Å, order 1.14"], "charges_e": ["Al +0.58"], "dipole_D": 2.18, "symmetry_number": 2}, "ReClF5": {"spin": "doublet", "reacting_bonds": ["Re–Cl 2.24 Å, order 1.22"], "charges_e": ["Re +0.84"], "dipole_D": 1.09, "symmetry_number": 4}, "Al(CH3)2F": {"spin": "singlet", "reacting_bonds": ["Al–F 1.67 Å, order 1.06"], "charges_e": ["Al +0.65"], "dipole_D": 1.97, "symmetry_number": 2}}, "reaction_enthalpy_at_298_K_kJ_mol": {"ωB97M-V": -11.1, "PW6B95-D3(BJ)": -19.7, "PBE0-D3(BJ)": -15.4, "r²SCAN-D4": -15.4, "CCSD(T)": -23.2, "range": "12.1 kJ/mol, 71% of their mean size", "signs": "agree"}, "of_which_zero_point_kJ_mol": 1.1, "reaction_entropy_at_298_K_J_mol_K": 11.3, "ωB97M-V_reaction_free_energy_at_1_bar_kJ_mol": {"100 °C": -15.2, "200 °C": -16.1, "300 °C": -17.0, "400 °C": -17.8}, "paths": [{"whole_spin": "doublet", "tries": 128, "path": "The lowest found. A lower one may exist.", "stages": [{"saddle_between": "the reactants' complex and an intermediate with both the old and the new bonds, by descents on the potential, whose saddle is like this one", "imaginary_mode_cm-1": "104i", "enthalpy_over_the_free_reactants_at_298_K_kJ_mol": {"ωB97M-V": -1.0, "PW6B95-D3(BJ)": -5.0, "PBE0-D3(BJ)": 2.4, "r²SCAN-D4": -9.9, "range": "12.3 kJ/mol, of values near zero", "signs": "differ"}, "of_which_zero_point_kJ_mol": 8.2, "entropy_at_298_K_J_mol_K": -185.7, "parting": ["Re–F 1.94 Å, order 0.64", "Al–Cl 2.21 Å, order 0.82"], "forming": ["Re–Cl 3.01 Å, order 0.34", "Al–F 1.97 Å, order 0.35"], "charge_on_the_first_reactants_atoms_e": 0.11, "spin_on_them": 0.98, "structure_Å": "Re 0.00 0.00 0.00; F 0.30 1.60 -1.06; F -0.21 1.10 1.47; F -1.80 0.40 -0.05; F -0.54 -0.95 -1.45; F -0.28 -1.50 1.00; F 1.69 0.03 0.66; Al 1.67 1.70 -2.47; C 2.99 2.90 -1.70; H 3.91 2.90 -2.30; H 3.26 2.60 -0.68; H 2.62 3.94 -1.67; C 0.61 1.93 -4.07; H 1.22 1.80 -4.98; H 0.16 2.94 -4.12; H -0.21 1.20 -4.13; Cl 2.14 -0.42 -2.07"}, {"saddle_between": "an intermediate with both the old and the new bonds and the products' complex, by descents on the potential, whose saddle is like this one", "imaginary_mode_cm-1": "107i", "enthalpy_over_the_free_reactants_at_298_K_kJ_mol": {"ωB97M-V": -12.9, "PW6B95-D3(BJ)": -19.3, "PBE0-D3(BJ)": -10.9, "r²SCAN-D4": -22.6, "range": "11.7 kJ/mol, 71% of their mean size", "signs": "agree"}, "of_which_zero_point_kJ_mol": 7.6, "entropy_at_298_K_J_mol_K": -184.9, "parting": ["Re–F 2.64 Å, order 0.15", "Al–Cl 2.54 Å, order 0.31"], "forming": ["Re–Cl 2.31 Å, order 0.91", "Al–F 1.72 Å, order 0.82"], "charge_on_the_first_reactants_atoms_e": -0.12, "spin_on_them": 0.96, "structure_Å": "Re 0.00 0.00 0.00; F 0.83 0.30 -1.59; F -1.41 -0.14 1.18; F -1.43 0.56 -1.02; F -0.23 -1.74 -0.56; F 0.86 -0.67 1.45; F 2.61 0.36 0.09; Al 2.90 1.98 0.56; C 3.36 2.20 2.44; H 2.82 1.48 3.07; H 3.13 3.21 2.80; H 4.44 2.03 2.60; C 3.28 3.19 -0.91; H 2.70 2.93 -1.81; H 4.35 3.14 -1.19; H 3.06 4.23 -0.65; Cl 0.36 2.18 0.69"}], "lowest_complexes_found": [{"what": "the products' complex", "enthalpy_over_the_free_reactants_at_298_K_kJ_mol": {"ωB97M-V": -67.6, "PW6B95-D3(BJ)": -76.6, "PBE0-D3(BJ)": -62.1, "r²SCAN-D4": -74.1, "range": "14.5 kJ/mol, 21% of their mean size", "signs": "agree"}, "entropy_at_298_K_J_mol_K": -186.4, "parting": ["Re–F 2.08 Å, order 0.47", "Al–Cl 3.84 Å, order 0.00"], "forming": ["Re–Cl 2.23 Å, order 1.26", "Al–F 1.83 Å, order 0.55"], "other_bonds_between_the_two": ["F–Al 1.83 Å, order 0.54"], "charge_on_the_first_reactants_atoms_e": -0.11, "spin_on_them": 0.9}, {"what": "an intermediate with both the old and the new bonds", "enthalpy_over_the_free_reactants_at_298_K_kJ_mol": {"ωB97M-V": -30.0, "PW6B95-D3(BJ)": -34.7, "PBE0-D3(BJ)": -25.4, "r²SCAN-D4": -31.7, "range": "9.3 kJ/mol, 31% of their mean size", "signs": "agree"}, "entropy_at_298_K_J_mol_K": -177.6, "parting": ["Re–F 2.07 Å, order 0.47", "Al–Cl 2.30 Å, order 0.57"], "forming": ["Re–Cl 2.50 Å, order 0.66", "Al–F 1.82 Å, order 0.55"], "charge_on_the_first_reactants_atoms_e": -0.1, "spin_on_them": 0.99}, {"what": "the reactants' complex", "enthalpy_over_the_free_reactants_at_298_K_kJ_mol": {"ωB97M-V": -27.7, "PW6B95-D3(BJ)": -29.3, "PBE0-D3(BJ)": -24.7, "r²SCAN-D4": -37.6, "range": "12.9 kJ/mol, 43% of their mean size", "signs": "agree"}, "entropy_at_298_K_J_mol_K": -150.1, "parting": ["Re–F 1.90 Å, order 0.76", "Al–Cl 2.14 Å, order 1.05"], "forming": ["Re–Cl 3.95 Å, order 0.04", "Al–F 2.11 Å, order 0.21"], "charge_on_the_first_reactants_atoms_e": 0.23, "spin_on_them": 1.0}]}], "rates": {"°C": [100, 200, 300, 400], "log10_rate_constant_cm3_per_molecule_and_s": {"ωB97M-V": [-16.0, -15.9, -15.8, -15.7], "PW6B95-D3(BJ)": [-15.5, -15.4, -15.4, -15.4], "PBE0-D3(BJ)": [-16.5, -16.3, -16.1, -15.9], "r²SCAN-D4": [-14.8, -14.9, -15.0, -15.0], "range": [1.7, 1.4, 1.1, 0.9]}, "ωB97M-V_log10_chance_per_collision": [-6.4, -6.4, -6.3, -6.2], "ωB97M-V_limited_at_300_°C_by": "a saddle", "ωB97M-V_tunnelling_factor_at_the_highest_saddle": [1.0, 1.0, 1.0, 1.0]}, "doubts": ["An open 5d shell has strong spin–orbit coupling, which is left out, and can move these energies by tens of kJ/mol.", "Some of these results are doubtful; see the notes after them."], "notes_on_the_results": {"doubts": ["Its highest saddle lies below the free reactants in electronic energy, where transition-state theory overstates the rate. No barrier was sought on the way into the complex before it."]}, "run_times": ["search over shapes, conformers and spins, with the learned potential OrbMol-v2, 4 runs (7 to 10 atoms): 19 to 28 s each on 4 vCPUs (AMD EPYC, Intel Xeon).", "ωB97X-D3(BJ) relaxations and vibrations, and single points in four functionals, in PySCF, 2 runs (7 atoms): 1,198 to 1,621 s each on 16 vCPUs (AMD EPYC).", "ωB97X-D3(BJ) relaxations and vibrations, and single points in four functionals, in PySCF, 2 runs (10 atoms): 127 to 141 s each on 4 vCPUs (AMD EPYC).", "search for a reaction's path, with the learned potential OrbMol-v2, 2 runs (17 atoms): 311 to 436 s each on 16 vCPUs (AMD EPYC, Intel Xeon).", "ωB97X-D3(BJ) saddle search and vibrations, and single points in four functionals, in PySCF, 2 runs (17 atoms): 2,383 to 3,155 s each on 16 vCPUs (AMD EPYC).", "ωB97X-D3(BJ) relaxation of a complex, its vibrations, and single points in four functionals, in PySCF, 3 runs (17 atoms): 4,569 to 5,216 s each on 16 vCPUs (AMD EPYC, Intel Xeon).", "CCSD(T) in a triple-zeta basis, and MP2 in that and a quadruple-zeta one, in PySCF, 2 runs (7 atoms): 3,675 to 5,913 s each on 16 vCPUs (AMD EPYC).", "CCSD(T) in a triple-zeta basis, and MP2 in that and a quadruple-zeta one, in PySCF, 2 runs (10 atoms): 167 to 176 s each on 8 vCPUs (AMD EPYC)."]}